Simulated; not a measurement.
{"property": "segregation of a dopant, solute or vacancy to a planar fault", "host": "Mo", "host_structure": "bcc", "fault": "coherent twin boundary on (1 1 2)", "guest": "interstitial F", "series": ["Interstitials at the coherent twin boundary on (1 1 2) in bcc Mo"], "definition": "A segregation energy is that of the cell with the guest at a site, less that with it at the reference, 7.8 Å from the fault's middle. A negative one means that the fault binds the guest. The crystal is mirrored across the boundary.", "method": "r²SCAN, with plane waves and PAW, in a fixed periodic cell of 168 sites, in which the faults lie 18 Å apart and the guest 8.9 Å from its images. The learned potential PET-MAD, which knows no charge, relaxed 20 starts, in the empty spheres near the fault and far from it. r²SCAN relaxed every atom from 5 starts, among them the potential's lowest forms, keeping each start's symmetry, with each grain's centre held sideways. The plane waves faded out smoothly about a cutoff of 570 eV, with Gaussian smearing of 0.2 eV, and energies are taken to zero width. It was relaxed on 4×4×1 k-points, and its energy is on 7×7×2. The DFT code's search for lower electronic states ran on each final structure, on the coarser mesh, and included magnetic ones. PBEsol and RPBE repeated the main sites as single points on r²SCAN's structures, at 510 and 510 eV. The structures were scaled by 0.993 for PBEsol and 1.008 for RPBE, which brings the pure host to that functional's own volume. There is no spin–orbit coupling, and no vibration or temperature. Neighbours are listed out to 3.33 Å, or to 1.22 times the nearest one's distance if that is more.", "known_errors": "These segregation energies haven't been checked against measurements. Wider or longer cells, or denser k-meshes, moved the energies of ten substitutional solutes in nonmagnetic elemental metals by 0.005 eV (5%) on average, and at most by 0.02. Larger cells weren't tried in compounds. A search with three times the starts and no symmetry changed one of 13 cases drawn at random, none of them an interstitial, by over 0.01 eV. That was Ni in TiN, by 0.06, which can leave its site in several directions. A metal's expansion is an estimate, corrected by the finer mesh's stress and a guessed stiffness, and can differ by 0.05 Å from its relaxed structure's.", "doubts": ["This cell is narrow for an interstitial's strain in a bcc metal, and no wider one was tried."], "segregation_energy_on_the_lowest_site_found_in_the_fault's_own_layers_eV": {"r2SCAN": -1.347, "PBEsol": -1.259, "RPBE": -1.199}, "agreement": "The methods agree on the sign. They span 0.148, or 12% of their mean size.", "sites": [{"height_ang": 0.0, "segregation_energy_eV": {"r2SCAN": -1.347, "PBEsol": -1.259, "RPBE": -1.199}, "r2SCAN": {"neighbours_ang": "2 Mo at 2.085, 1 Mo at 2.180, 2 Mo at 2.187, 1 Mo at 2.629, 1 Mo at 3.147", "bader_charge_e": -0.83, "segregation_on_the_coarser_mesh_eV": -1.369}}, {"height_ang": 0.0, "segregation_energy_eV": {"r2SCAN": -1.027}, "r2SCAN": {"neighbours_ang": "2 Mo at 2.046, 1 Mo at 2.051, 1 Mo at 2.078, 2 Mo at 2.931, 2 Mo at 2.956", "bader_charge_e": -0.82, "segregation_on_the_coarser_mesh_eV": -1.046}}, {"height_ang": -0.87, "segregation_energy_eV": {"r2SCAN": -0.689}, "r2SCAN": {"neighbours_ang": "2 Mo at 2.029, 1 Mo at 2.068, 1 Mo at 2.077, 1 Mo at 2.874, 1 Mo at 2.898, 1 Mo at 2.932, 1 Mo at 2.998", "bader_charge_e": -0.82, "segregation_on_the_coarser_mesh_eV": -0.699}}, {"height_ang": -4.16, "segregation_energy_eV": {"r2SCAN": -0.082}, "r2SCAN": {"neighbours_ang": "3 Mo at 2.034, 1 Mo at 2.041, 1 Mo at 2.858, 1 Mo at 2.869, 1 Mo at 2.892, 1 Mo at 2.962", "bader_charge_e": -0.82, "segregation_on_the_coarser_mesh_eV": -0.092}}, {"height_ang": -7.75, "role": "the reference", "stands_at_eV": 0.0, "r2SCAN": {"neighbours_ang": "4 Mo at 2.031, 1 Mo at 2.888, 1 Mo at 2.897, 1 Mo at 2.916, 1 Mo at 2.922", "bader_charge_e": -0.82}}], "relaxation_volume_at_the_reference_from_the_cell's_pressure_r2SCAN_ang3": 11.7, "clean_fault_r2SCAN": {"energy_mJ_per_m2": 637, "expansion_along_the_normal_ang": 0.07, "volume_for_each_site_ang3": 15.7}, "perfect_crystal_r2SCAN": {"space_group": "Im-3m (229)", "unstrained_cell_to_which_the_indices_refer": {"a_ang": 3.151, "b_ang": 3.151, "c_ang": 3.151, "alpha": 90.0, "beta": 90.0, "gamma": 90.0}, "bulk_modulus_at_fixed_shape_and_sites_GPa": 272}, "structures_r2SCAN": {"about": "The atoms are those nearest the guest, in Å from it, with z along the fault's normal.", "cell_ang": [[0.0, -8.912, 0.0], [8.186, 4.456, 0.0], [0.0, 0.0, 36.151]], "at_a_height_of_0.0_ang": ["F 0.000 0.000 0.000", "Mo -1.431 0.284 -1.489", "Mo -1.431 0.284 1.489", "Mo -0.369 -2.149 0.000", "Mo 1.610 0.293 -1.450", "Mo 1.610 0.293 1.450", "Mo -0.383 2.601 0.000", "Mo 2.424 -2.007 0.000", "Mo 0.558 -1.964 -2.637", "Mo 0.558 -1.964 2.637", "Mo 2.373 2.537 0.000", "Mo -3.092 -1.967 0.000", "Mo 0.553 2.497 -2.627", "Mo 0.553 2.497 2.627", "Mo -0.367 0.269 -3.909", "Mo -0.367 0.269 3.909", "Mo -2.183 -1.956 -2.641", "Mo -2.183 -1.956 2.641", "Mo -3.080 2.506 0.000", "Mo -2.187 2.494 -2.646", "Mo -2.187 2.494 2.646", "Mo -4.018 0.271 -1.382", "Mo -4.018 0.271 1.382", "Mo -1.270 -4.198 -1.367", "Mo -1.270 -4.198 1.367", "Mo 2.369 0.269 -3.928", "Mo 2.369 0.269 3.928", "Mo 3.291 -1.976 -2.637", "Mo 3.291 -1.976 2.637", "Mo 3.295 2.517 -2.642"], "at_the_reference": ["F 0.000 0.000 0.000", "Mo -1.561 1.298 -0.018", "Mo 0.529 -1.271 1.492", "Mo 1.565 1.296 -0.003", "Mo -0.521 -1.266 -1.503", "Mo -2.309 -1.122 1.324", "Mo 2.314 -1.120 -1.334", "Mo -0.453 1.139 2.646", "Mo 0.468 1.142 -2.649", "Mo -1.354 -3.339 -0.005", "Mo 1.359 -3.338 -0.008", "Mo -3.181 -1.097 -1.307", "Mo 3.188 -1.099 1.298", "Mo 0.462 3.356 1.302", "Mo -0.453 3.357 -1.312", "Mo -2.276 1.127 -2.609", "Mo 2.290 1.125 2.605", "Mo -3.173 1.126 2.614", "Mo -1.357 -1.106 3.899", "Mo 3.188 1.127 -2.619", "Mo -0.442 -3.360 2.618", "Mo 0.454 -3.357 -2.621", "Mo 1.376 -1.103 -3.910", "Mo 2.294 3.380 -1.307", "Mo 1.391 -1.124 3.906", "Mo -1.370 -1.120 -3.918", "Mo -2.303 -3.370 -2.623", "Mo 3.218 3.390 1.314"]}, "run_times": ["r²SCAN relaxation of the perfect crystal, in the DFT code (1 atoms): 13 s on 8 vCPUs (AMD EPYC).", "a search of a boundary's structures on the learned potential PET-MAD (28 atoms): 36 s on 16 vCPUs (Intel Xeon).", "r²SCAN relaxation of a fault, with single points of it and of the perfect crystal, in the DFT code, in which at least one calculation stopped for want of memory (28 atoms): 1,728 s on 16 vCPUs (AMD EPYC).", "a search of a guest's sites and forms on the learned potential PET-MAD (168 atoms): 62 s on 16 vCPUs (Intel Xeon).", "r²SCAN runs of the wide cell without a guest, in the DFT code, 2 runs (168 atoms): 182 to 1,948 s each on 16 vCPUs (AMD EPYC).", "r²SCAN relaxation and single point of a guest at one site, in the DFT code, 5 runs (169 atoms): 153 to 184 s each on one H100.", "PBEsol search for the perfect crystal's volume, in the DFT code (1 atoms): 5 s on 8 vCPUs (AMD EPYC).", "PBEsol single points on r²SCAN's structures, in the DFT code, 2 runs (169 atoms): 61 to 66 s each on one H100.", "RPBE search for the perfect crystal's volume, in the DFT code (1 atoms): 6 s on 8 vCPUs (AMD EPYC).", "RPBE single points on r²SCAN's structures, in the DFT code, 2 runs (169 atoms): 60 to 65 s each on one H100."]}